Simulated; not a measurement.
{"material": "Pnma YF₃(010) on I-42d ZnSnSb₂(110)", "family": "junctions of semiconductors and insulators", "design": {"substrate": "ZnSnSb2", "film": "YF3", "fit": 1}, "method": "One abrupt interface between two stoichiometric slabs in vacuum, at 0 K, with the film strained to the substrate. Indices are on the axes of each space group's standard setting. Each crystal was relaxed beforehand in r²SCAN+rVV10 in VASP. The learned potential PET-MAD ranked its faces and endings, and with D3 chose the arrangement, and but for magnetic metals and some other magnets set the film's thinning and inner displacements and each slab's far face, which DFT holds as they are. r²SCAN+rVV10 in our DFT code (PAW, 480 eV, dipole correction) relaxed up to 6 Å on each side of the interface, and the same atoms of each slab alone, for up to three pairs of endings. The values are those of the pair with the highest work of separation less the cost of its two cuts, which is the potential's less what the bare slabs gain in DFT. Band edges are those of the unstrained bulk crystals in HSE06, plus any spin–orbit shift from r²SCAN in VASP, lined up by the atoms' potentials in each slab's middle, and followed to the interface along any field there.", "check_against_measurements": {"summary": "The valence offsets were compared with published measurements on 103 pairs, whatever face was measured, and the conduction offsets on 40, many of them derived from measured gaps. They were 0.91 and 0.93 eV off (root mean square). Half of the valence offsets were within 0.38 eV, but 19 missed by over 1 eV, and the worst by 3.9 eV. Sorted afterwards, those with a face that is said to be made neutral by a partly filled plane, or with a warning of a field, did no better than predicting no change, and those with a gap of over 6 eV were about 1.2 eV off. The work and the dipole are unchecked. About a fifth of the library was added after this comparison: most of its magnets, ordered alloys and semimetals, every crystal of over 24 atoms, and those with Pr, Nd or a noble gas.", "properties": {"valence offset": {"bar": "missed, with a mean error in a change of 0.92 eV, against a bar of 0.35 and 1.76 for predicting no change", "least_change_taken_as_resolved": "0.95 eV"}, "conduction offset": {"bar": "missed, with a mean error in a change of 0.70 eV, against a bar of 0.35 and 1.42 for predicting no change", "least_change_taken_as_resolved": "0.95 eV"}}}, "known_limit": "Our DFT code often warns that a k-mesh, which is shifted off Γ, lacks the crystal's symmetry. For 107 bulk crystals with that warning, the HSE06 gaps were within 0.1 eV of VASP's. Its effect on the slabs is untested.", "warnings": ["Nothing tests how far the two crystals would react in time, or whether this interface could be grown. Other faces, endings or oxygen contents can give very different values."], "caution": "Some of these results are doubtful; see the notes after them.", "substrate": {"formula": "ZnSnSb2", "space_group": "I-42d", "lattice_lengths_A": [6.287, 6.287, 12.616], "face": "(110)", "cells_in_the_ending": 1, "outer_planes_before_relaxing": "ZnSnSb₂, ZnSnSb₂ at 2.3 Å", "on_the_relaxed_bare_face": "each element's outermost atom lies at a depth of 0.0 Å for Sb, 0.8 Å for Sn and 0.8 Å for Zn", "hse06_gap_eV": 0.36, "r2scan_rvv10_gap_without_spin_orbit_coupling_eV": 0.23, "spin_orbit_coupling_included": true, "bare_ionisation_energy_eV": 4.61, "bare_electron_affinity_eV": 4.25}, "film": {"formula": "YF3", "space_group": "Pnma", "lattice_lengths_A": [6.37, 6.835, 4.34], "face": "(010)", "cells_in_the_ending": 1, "outer_planes_before_relaxing": "F₂, Y₂F₂ at 1.3 Å, F₂ at 2.6 Å", "on_the_relaxed_bare_face": "each element's outermost atom lies at a depth of 0.0 Å for F and 1.3 Å for Y", "note": "The lattice lengths are the unstrained crystal's, and the bare levels the strained film's.", "hse06_gap_eV": 10.31, "r2scan_rvv10_gap_without_spin_orbit_coupling_eV": 8.72, "spin_orbit_coupling_included": true, "bare_ionisation_energy_eV": 10.81, "bare_electron_affinity_eV": 0.5}, "fit": "2 cells of YF₃(010) on 1 of ZnSnSb₂(110), with [101] along [1-11], in 56.1 Å² and 136 atoms; the film is strained by +2.4% and −1.0% in the plane and −0.1% along its normal", "values": {"valence_offset_eV": -6.19, "conduction_offset_eV": 3.76, "work_of_separation_J_per_m2": 0.31, "shortest_distance_across_A": 2.53, "interface_dipole_eV": 0.01, "alignment": "straddling (type I), with the lower conduction edge in ZnSnSb₂ and the higher valence edge in ZnSnSb₂"}, "standard_errors": {}, "definitions": {"valence_offset_eV": "The film's valence edge less the substrate's.", "conduction_offset_eV": "The film's conduction edge less the substrate's.", "work_of_separation_J_per_m2": "The energy to part the interface into two relaxed slabs, with the film still strained.", "shortest_distance_across_A": "The shortest distance between an atom of the substrate and one of the film.", "interface_dipole_eV": "How far joining raises the film's levels against the substrate's, from where a common vacuum level puts them."}, "search": ["the learned potential PET-MAD, with D3's dispersion, relaxed 32 placings, and has a work of separation of 0.33 J/m² for this one", "ZnSnSb₂ ends, before relaxing and in one cell of its face, in ZnSnSb₂, ZnSnSb₂ at 2.3 Å", "YF₃ ends, before relaxing and in one cell of its face, in F₂, Y₂F₂ at 1.3 Å, F₂ at 2.6 Å"], "other_endings": [], "bonding": "shortest distance across 2.53 Å (F–Sn, the film's atom first); contacts within 1.17 times their covalent radii and 0.7 Å of both atoms' shortest: Y–Sb 3.6 per nm² at 3.38–3.47 Å", "structure": {"cell_A": [[7.717, 0.0, 0.0], [-2.595, 7.268, 0.0], [0.0, 0.0, 56.0]], "symbols": "Sb Zn Sn Sb Sb Zn Sn Sb Sb Zn Sn Sb Sb Zn Sn Sb Sb Zn Sn Sb Sb Zn Sn Sb Sb Zn Sn Sb Sb Zn Sn Sb Sb Zn Sn Sb Sb Zn Sn Sb F F Y Y F F F F F F Y Y F F F F F F Y Y F F F F F F Y Y F F F F F F Y Y F F F F F F Y Y F F F F F F Y Y F F F F F F Y Y F F F F F F Y Y F F F F F F Y Y F F F F F F Y Y F F F F F F Y Y F F F F", "substrate_atoms": 40, "positions_from_the_learned_potential_A": [[3.66, 2.76, 7.03], [3.43, 0.21, 7.79], [6.1, 3.93, 7.78], [-1.46, 6.55, 6.99], [2.65, 6.46, 9.37], [-2.51, 7.2, 9.33], [2.55, 3.64, 9.47], [-0.06, 2.57, 9.63], [-1.38, 6.27, 11.56], [-1.3, 3.63, 11.7], [3.86, 0.0, 11.7], [3.92, 2.82, 11.82], [0.06, 2.82, 13.81], [2.56, 3.63, 13.92], [0.0, 0.0, 13.92], [2.48, 6.26, 14.04], [3.78, 2.63, 16.03], [1.26, 7.27, 16.15], [-1.3, 3.63, 16.15], [-1.24, 6.46, 16.27], [2.62, 6.46, 18.25], [0.0, 0.0, 18.37], [2.56, 3.63, 18.37], [-0.08, 2.63, 18.49], [-1.37, 6.26, 20.47], [-1.3, 3.63, 20.59], [3.86, 0.0, 20.59], [3.92, 2.82, 20.71], [0.06, 2.82, 22.68], [2.55, 3.64, 22.81], [-2.59, 7.27, 22.81], [2.48, 6.27, 22.93], [3.81, 2.6, 24.88], [1.34, 7.24, 25.11], [-1.3, 3.64, 25.04], [-1.18, 6.45, 25.11], [2.43, 6.57, 27.35], [7.38, 0.14, 26.77], [2.3, 3.87, 26.87], [-0.16, 2.7, 27.42], [2.54, 6.69, 49.01], [4.59, 4.12, 49.01], [0.71, 6.45, 47.75], [4.2, 5.93, 47.75], [7.18, 0.89, 47.82], [-1.26, 5.33, 47.81], [4.51, 4.11, 46.43], [2.52, 6.76, 46.43], [5.54, 1.96, 45.61], [4.9, 6.53, 45.61], [-0.96, 6.92, 44.31], [5.79, 0.07, 44.32], [2.8, 5.08, 44.3], [3.63, 0.78, 44.3], [4.9, 6.49, 43.03], [5.56, 1.97, 43.03], [2.56, 6.81, 42.17], [4.49, 4.07, 42.17], [0.7, 6.38, 40.89], [4.27, 5.97, 40.89], [7.26, 0.95, 40.89], [-1.29, 5.24, 40.89], [4.49, 4.07, 39.62], [2.56, 6.81, 39.62], [5.56, 1.97, 38.76], [4.9, 6.49, 38.76], [-0.96, 6.93, 37.48], [5.78, 0.07, 37.48], [2.79, 5.08, 37.48], [3.63, 0.79, 37.48], [4.9, 6.49, 36.2], [5.56, 1.97, 36.2], [2.56, 6.81, 35.34], [4.49, 4.07, 35.34], [0.7, 6.37, 34.08], [4.26, 5.96, 34.07], [7.26, 0.94, 34.06], [-1.29, 5.25, 34.05], [4.51, 4.05, 32.77], [2.54, 6.76, 32.75], [5.58, 1.89, 31.93], [4.88, 6.54, 31.9], [-0.97, 6.87, 30.68], [5.77, 0.05, 30.58], [2.84, 5.09, 30.59], [3.56, 0.76, 30.59], [5.0, 6.65, 29.32], [5.44, 1.92, 29.38], [-0.02, 3.06, 49.01], [2.03, 0.49, 49.01], [5.87, 2.82, 47.75], [1.64, 2.29, 47.75], [2.03, 4.52, 47.82], [3.9, 1.7, 47.81], [1.95, 0.48, 46.43], [-0.04, 3.13, 46.43], [0.38, 5.59, 45.61], [2.34, 2.89, 45.61], [4.2, 3.29, 44.31], [0.63, 3.71, 44.32], [0.24, 1.45, 44.3], [-1.53, 4.42, 44.3], [2.34, 2.86, 43.03], [0.41, 5.6, 43.03], [-0.0, 3.17, 42.17], [1.93, 0.43, 42.17], [5.86, 2.74, 40.89], [1.71, 2.33, 40.89], [2.1, 4.59, 40.89], [3.86, 1.61, 40.89], [1.93, 0.43, 39.62], [0.0, 3.17, 39.62], [0.41, 5.6, 38.76], [2.34, 2.86, 38.76], [4.2, 3.3, 37.48], [0.63, 3.7, 37.48], [0.23, 1.45, 37.48], [-1.53, 4.42, 37.48], [2.34, 2.86, 36.2], [0.41, 5.6, 36.2], [-0.0, 3.17, 35.34], [1.93, 0.43, 35.34], [5.86, 2.73, 34.08], [1.71, 2.33, 34.07], [2.11, 4.57, 34.06], [3.87, 1.61, 34.04], [1.93, 0.43, 32.78], [0.01, 3.14, 32.75], [0.39, 5.56, 31.95], [2.36, 2.88, 31.89], [4.22, 3.2, 30.68], [0.68, 3.76, 30.62], [0.41, 1.55, 30.51], [6.14, 4.35, 30.61], [2.52, 3.06, 29.18], [0.27, 5.59, 29.41]], "relaxed_positions_A": [[3.66, 2.76, 7.03], [3.43, 0.21, 7.79], [6.1, 3.93, 7.78], [-1.46, 6.55, 6.99], [2.65, 6.46, 9.37], [-2.51, 7.2, 9.33], [2.55, 3.64, 9.47], [-0.06, 2.57, 9.63], [-1.38, 6.27, 11.56], [-1.3, 3.63, 11.7], [3.86, 0.0, 11.7], [3.92, 2.82, 11.82], [0.06, 2.82, 13.81], [2.56, 3.63, 13.92], [0.0, 0.0, 13.92], [2.48, 6.26, 14.04], [3.78, 2.63, 16.03], [1.26, 7.27, 16.15], [-1.3, 3.63, 16.15], [-1.24, 6.46, 16.27], [2.62, 6.46, 18.25], [0.0, 0.0, 18.37], [2.56, 3.63, 18.37], [-0.08, 2.63, 18.49], [-1.37, 6.26, 20.47], [-1.3, 3.63, 20.59], [3.86, 0.0, 20.59], [3.92, 2.82, 20.71], [0.05, 2.82, 22.69], [2.55, 3.64, 22.81], [-2.58, 7.26, 22.81], [2.49, 6.27, 22.93], [3.83, 2.58, 24.88], [1.34, 7.22, 25.08], [-1.3, 3.66, 25.01], [-1.19, 6.46, 25.13], [2.42, 6.59, 27.36], [7.36, 0.16, 26.76], [2.32, 3.88, 26.84], [-0.14, 2.71, 27.38], [2.53, 6.69, 49.0], [4.58, 4.13, 49.0], [0.7, 6.46, 47.74], [4.18, 5.93, 47.74], [7.17, 0.89, 47.81], [-1.27, 5.34, 47.8], [4.5, 4.11, 46.42], [2.51, 6.77, 46.42], [5.52, 1.96, 45.6], [4.88, 6.53, 45.6], [-0.97, 6.92, 44.31], [5.78, 0.08, 44.31], [2.78, 5.08, 44.29], [3.61, 0.78, 44.29], [4.88, 6.49, 43.02], [5.55, 1.97, 43.02], [2.55, 6.81, 42.16], [4.48, 4.07, 42.16], [0.69, 6.38, 40.88], [4.26, 5.97, 40.88], [7.24, 0.95, 40.88], [-1.31, 5.24, 40.89], [4.47, 4.07, 39.61], [2.55, 6.81, 39.61], [5.55, 1.97, 38.75], [4.89, 6.49, 38.75], [-0.97, 6.93, 37.47], [5.77, 0.07, 37.47], [2.78, 5.08, 37.47], [3.62, 0.79, 37.47], [4.88, 6.49, 36.19], [5.55, 1.97, 36.19], [2.55, 6.81, 35.33], [4.48, 4.07, 35.33], [0.69, 6.38, 34.06], [4.24, 5.96, 34.05], [7.24, 0.94, 34.08], [-1.31, 5.26, 34.06], [4.49, 4.06, 32.78], [2.53, 6.77, 32.76], [5.55, 1.89, 31.95], [4.88, 6.55, 31.93], [-0.99, 6.86, 30.68], [5.78, 0.06, 30.57], [2.84, 5.11, 30.62], [3.55, 0.75, 30.62], [4.98, 6.62, 29.37], [5.43, 1.93, 29.4], [-0.03, 3.06, 49.0], [2.02, 0.49, 49.0], [5.86, 2.82, 47.74], [1.62, 2.29, 47.74], [2.01, 4.52, 47.81], [3.89, 1.7, 47.8], [1.94, 0.48, 46.42], [-0.05, 3.13, 46.42], [0.37, 5.59, 45.6], [2.32, 2.89, 45.6], [4.18, 3.29, 44.31], [0.62, 3.71, 44.31], [0.22, 1.45, 44.29], [-1.54, 4.42, 44.29], [2.32, 2.86, 43.02], [0.39, 5.6, 43.02], [-0.01, 3.17, 42.16], [1.91, 0.44, 42.16], [5.85, 2.74, 40.88], [1.7, 2.33, 40.88], [2.09, 4.59, 40.88], [3.85, 1.61, 40.89], [1.91, 0.43, 39.61], [-0.01, 3.18, 39.61], [0.39, 5.6, 38.75], [2.32, 2.86, 38.75], [4.18, 3.3, 37.47], [0.61, 3.7, 37.47], [0.22, 1.45, 37.47], [-1.54, 4.42, 37.47], [2.32, 2.86, 36.19], [0.39, 5.6, 36.19], [-0.01, 3.17, 35.33], [1.91, 0.44, 35.33], [5.85, 2.75, 34.06], [1.68, 2.33, 34.05], [2.08, 4.57, 34.07], [3.85, 1.63, 34.05], [1.92, 0.43, 32.79], [-0.02, 3.14, 32.75], [0.37, 5.55, 31.96], [2.33, 2.88, 31.9], [4.2, 3.21, 30.69], [0.66, 3.75, 30.59], [0.37, 1.53, 30.55], [6.13, 4.34, 30.64], [2.49, 3.06, 29.22], [0.25, 5.58, 29.43]], "largest_force_eV_per_A": 0.045}, "notes_on_the_results": {"warnings": ["r²SCAN all but closes ZnSnSb₂'s gap, so its edges are less sure."]}, "run_times": ["structure search with the learned potential PET-MAD and D3 (136 atoms): 361 s on 16 vCPUs (AMD EPYC).", "r²SCAN+rVV10 potentials and edges of a bulk crystal in our DFT code, 2 runs (8 to 16 atoms): 5 to 10 s each on 16 vCPUs (AMD EPYC).", "HSE06 band edges of a bulk crystal in our DFT code, 2 runs (8 to 16 atoms): 9 to 34 s each on 16 vCPUs (Intel Xeon).", "r²SCAN+rVV10 relaxation of a slab in our DFT code, 3 runs (40 to 136 atoms): 57 to 944 s each on 16 vCPUs (Intel Xeon).", "r²SCAN+rVV10 single point of a slab in our DFT code, 3 runs (40 to 136 atoms): 46 to 255 s each on 16 vCPUs (Intel Xeon)."]}